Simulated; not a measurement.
{"material": "I4₁md NbAs(101) on Pbca PdSe₂(001)", "family": "metals on semiconductors and insulators", "design": {"substrate": "PdSe2", "film": "NbAs", "fit": 1}, "method": "One abrupt interface between two stoichiometric slabs in vacuum, at 0 K, with the film strained to the substrate. Indices are on the axes of each space group's standard setting. Each crystal was relaxed beforehand in r²SCAN+rVV10 in VASP. The learned potential PET-MAD ranked its faces and endings, and with D3 chose the arrangement, and but for magnetic metals and some other magnets set the film's thinning and inner displacements and each slab's far face, which DFT holds as they are. r²SCAN+rVV10 in our DFT code (PAW, 480 eV, dipole correction) relaxed up to 6 Å on each side of the interface, and the same atoms of each slab alone, for up to three pairs of endings. The values are those of the pair with the highest work of separation less the cost of its two cuts, which is the potential's less what the bare slabs gain in DFT. Band edges are those of the unstrained bulk crystals in HSE06, plus any spin–orbit shift, lined up by the atoms' potentials in each slab's middle, and followed to the interface along any field there. The spin–orbit shifts of PdSe₂ are HSE06's own, on that build. They're how far the whole zone's edges move, against the mean potential, when the coupling is turned on.", "check_against_measurements": {"summary": "The barriers were compared with published measurements on 249 pairs, whatever face was measured and with a pair's two barriers related by its measured gap, and were 0.45 eV off for electrons and 0.53 for holes (root mean square), with the largest misses on wide gaps. Their differences between two substrates under one metal beat predicting none, though for electrons only narrowly without the gaps of over 5 eV, but those between two metals on one substrate didn't: they were 0.44 eV off against 0.38, though 70% of those measured at 0.2 eV or more had the right sign. The works were compared with those of 62 pairs, mostly from liquid drops on ceramics or glass and then raised by 28% (the median by which the solid metals' calculated surface energies exceed their liquids' measured surface tensions), and were 0.76 J/m² too high on average, most of all on nitrides, SiC and diamond, and their differences were worse than predicting none (1.04 against 0.54 J/m²). The dipole is unchecked. Where two metals' barriers were calculated to differ by 0.65 eV or more, the measured difference was typically a third of that, so a ranking of metals is the calculation's, and may not hold in real contacts. The 25 electron barriers that were calculated at 0.6 eV or less, with 1.5 eV or more for holes, were 0.5 eV too low on average. About a fifth of the library was added after this comparison: most of its magnets, ordered alloys and semimetals, every crystal of over 24 atoms, and those with Pr, Nd or a noble gas. Eleven electron barriers with those metals, seven of them Cr's, were then 0.77 eV off, or 0.43 without Cr on BN, which was 2.2 eV too low. Three more were stopped unfinished.", "properties": {"electron barrier": {"bar": "missed, with an error in a change of substrate of 0.63 eV, against a bar of 0.40 and 1.31 for predicting no change", "least_change_taken_as_resolved": "0.65 eV"}, "hole barrier": {"bar": "missed, with an error in a change of substrate of 0.80 eV, against a bar of 0.40 and 1.71 for predicting no change", "least_change_taken_as_resolved": "0.8 eV"}}, "failed": {"a barrier's change between two metals on one substrate": "an error of 0.44 eV, against a bar of 0.40 and 0.38 for predicting no change", "work of separation": "an error in a change of 1.04 J/m², against a bar of 0.45 and 0.54 for predicting no change"}}, "known_limit": "Against measurements of liquid metals on crystals with a gap, this method's works of separation did worse than predicting no change. They are those of ideal, clean faces, and can be many times the measured ones, above all on diamond, SiC and nitrides.", "warnings": ["Nothing tests how far the two crystals would react in time, or whether this interface could be grown. Other faces, endings or oxygen contents can give very different values."], "caution": "Some of these results are doubtful; see the notes after them.", "substrate": {"formula": "PdSe2", "space_group": "Pbca", "lattice_lengths_A": [5.777, 5.901, 7.745], "face": "(001)", "cells_in_the_ending": 1, "outer_planes_before_relaxing": "Se₂, Pd₂ at 0.7 Å, Se₂ at 1.4 Å", "on_the_relaxed_bare_face": "each element's outermost atom lies at a depth of 0.0 Å for Se and 0.8 Å for Pd", "hse06_gap_eV": 0.6, "r2scan_rvv10_gap_without_spin_orbit_coupling_eV": 0.07, "spin_orbit_coupling_included": true, "bare_ionisation_energy_eV": 5.09, "bare_electron_affinity_eV": 4.49}, "film": {"formula": "NbAs", "space_group": "I4_1md", "lattice_lengths_A": [3.454, 3.454, 11.718], "face": "(101)", "cells_in_the_ending": 1, "outer_planes_before_relaxing": "As, Nb at 0.6 Å, Nb at 1.4 Å, As at 2.5 Å", "on_the_relaxed_bare_face": "each element's outermost atom lies at a depth of 0.0 Å for As and 0.7 Å for Nb", "note": "The lattice lengths are the unstrained crystal's, and the bare levels the strained film's.", "bare_work_function_eV": 4.44}, "fit": "7 cells of NbAs(101) on 4 of PdSe₂(001), with [10-1] along [010], in 136.4 Å² and 256 atoms; the film is strained by −3.4% and −4.4% in the plane and +3.6% along its normal", "values": {"electron_barrier_eV": 0.29, "hole_barrier_eV": 0.3, "work_of_separation_J_per_m2": 1.65, "shortest_distance_across_A": 2.37, "interface_dipole_eV": -0.34}, "standard_errors": {"electron_barrier_eV": 0.2, "hole_barrier_eV": 0.2, "interface_dipole_eV": 0.2}, "definitions": {"electron_barrier_eV": "The substrate's conduction edge less the Fermi level.", "hole_barrier_eV": "The Fermi level less the substrate's valence edge.", "work_of_separation_J_per_m2": "The energy to part the interface into two relaxed slabs, with the film still strained.", "shortest_distance_across_A": "The shortest distance between an atom of the substrate and one of the film.", "interface_dipole_eV": "How far joining raises the film's levels against the substrate's, from where a common vacuum level puts them.", "standard_errors": "Rough allowances for tied endings, a field in a slab, charge in r²SCAN's bands or a semimetal's gap on the k-mesh. They aren't statistical, and leave out the method's own error."}, "search": ["the learned potential PET-MAD, with D3's dispersion, relaxed 32 placings of 2 pairs of endings, and has a work of separation of 1.52 J/m² for this one", "PdSe₂ ends, before relaxing and in one cell of its face, in Se₂, Pd₂ at 0.7 Å, Se₂ at 1.4 Å", "NbAs ends, before relaxing and in one cell of its face, in As, Nb at 0.6 Å, Nb at 1.4 Å, As at 2.5 Å"], "other_endings": ["in the same DFT with NbAs ending in As, As at 0.8 Å, Nb at 1.4 Å, Nb at 2.2 Å, which ranks 1.45 J/m² behind: electron barrier 0.33 eV, hole barrier 0.27 eV, dipole +0.67 eV and work of separation 0.41 J/m², with a bare work function of 5.48 eV for NbAs and As–Se nearest across (its joined cell's furthest atom, of Se, moved 0.34 Å; less sure, for charge in r²SCAN's own bands)"], "bonding": "shortest distance across 2.37 Å (As–Pd, the film's atom first); contacts within 1.17 times their covalent radii and 0.7 Å of both atoms' shortest: As–Pd 4.4 per nm² at 2.37–2.89 Å, As–Se 1.5 per nm² at 2.51–2.57 Å, Nb–Se 12.5 per nm² at 2.54–2.83 Å, Nb–Pd 5.1 per nm² at 2.71–3.08 Å", "structure": {"cell_A": [[0.0, 11.802, 0.0], [-11.554, -5.901, 0.0], [0.0, 0.0, 50.4]], "symbols": "Se Se Pd Pd Se Se Se Se Pd Pd Se Se Se Se Pd Pd Se Se Se Se Pd Pd Se Se Se Se Pd Pd Se Se Se Se Pd Pd Se Se Se Se Pd Pd Se Se Se Se Pd Pd Se Se Se Se Pd Pd Se Se Se Se Pd Pd Se Se Se Se Pd Pd Se Se Se Se Pd Pd Se Se Se Se Pd Pd Se Se Se Se Pd Pd Se Se Se Se Pd Pd Se Se Se Se Pd Pd Se Se Se Se Pd Pd Se Se Se Se Pd Pd Se Se Se Se Pd Pd Se Se Se Se Pd Pd Se Se Se Se Pd Pd Se Se Se Se Pd Pd Se Se Se Se Pd Pd Se Se Se Se Pd Pd Se Se As Nb Nb As As Nb Nb As As Nb Nb As As Nb Nb As As Nb Nb As As Nb Nb As As Nb Nb As As Nb Nb As As Nb Nb As As Nb Nb As As Nb Nb As As Nb Nb As As Nb Nb As As Nb Nb As As Nb Nb As As Nb Nb As As Nb Nb As As Nb Nb As As Nb Nb As As Nb Nb As As Nb Nb As As Nb Nb As As Nb Nb As As Nb Nb As As Nb Nb As As Nb Nb As As Nb Nb As As Nb Nb As", "substrate_atoms": 144, "positions_from_the_learned_potential_A": [[-0.63, 5.23, 7.45], [-2.25, 2.28, 7.45], [-2.86, 0.04, 8.24], [-5.8, 2.99, 8.24], [-5.13, 0.72, 8.89], [-3.52, 3.67, 8.9], [-2.25, 0.69, 11.26], [-0.64, 3.64, 11.26], [-5.78, 0.0, 11.97], [-2.89, 2.95, 11.97], [-3.53, 5.2, 12.69], [-5.13, 2.25, 12.69], [-0.65, 5.2, 15.12], [-2.24, 2.25, 15.12], [-2.89, 0.0, 15.84], [-5.78, 2.95, 15.84], [-5.13, 0.7, 16.56], [-3.53, 3.65, 16.56], [-2.24, 0.7, 18.99], [-0.65, 3.65, 18.99], [-5.78, 0.0, 19.71], [-2.89, 2.95, 19.71], [-3.53, 5.2, 20.43], [-5.13, 2.25, 20.43], [-0.65, 5.2, 22.86], [-2.24, 2.25, 22.86], [-2.89, 0.0, 23.58], [-5.78, 2.95, 23.58], [-5.12, 0.69, 24.29], [-3.54, 3.64, 24.29], [-2.36, -0.02, 27.82], [-0.97, 3.2, 26.52], [-6.18, -0.18, 27.54], [-2.68, 2.47, 28.28], [-2.87, 4.95, 29.08], [-4.85, 1.91, 27.07], [-0.63, 11.13, 7.45], [-2.25, 8.18, 7.45], [-2.86, 5.94, 8.24], [-5.8, -2.91, 8.24], [-5.13, 6.62, 8.89], [-3.52, 9.57, 8.9], [-2.25, 6.59, 11.26], [-0.64, 9.54, 11.26], [-5.78, 5.9, 11.97], [-2.89, 8.85, 11.97], [-3.53, -0.7, 12.69], [-5.13, 8.15, 12.69], [-0.65, 11.1, 15.12], [-2.24, 8.15, 15.12], [-2.89, 5.9, 15.84], [-5.78, -2.95, 15.84], [-5.13, 6.6, 16.56], [-3.53, 9.55, 16.56], [-2.24, 6.6, 18.99], [-0.65, 9.55, 18.99], [-5.78, 5.9, 19.71], [-2.89, 8.85, 19.71], [-3.53, -0.7, 20.43], [-5.13, 8.15, 20.43], [-0.65, 11.1, 22.86], [-2.24, 8.15, 22.86], [-2.89, 5.9, 23.58], [-5.78, -2.95, 23.58], [-5.17, 6.58, 24.29], [-3.51, 9.55, 24.32], [-2.48, 6.49, 26.17], [-0.55, 9.53, 26.53], [-5.71, 4.91, 28.94], [-2.84, 8.77, 27.18], [-4.64, -1.09, 29.22], [-5.07, 7.81, 27.5], [-6.41, -0.67, 7.45], [-8.03, -3.62, 7.45], [-8.64, 5.94, 8.24], [-0.02, 2.99, 8.24], [-10.91, -5.18, 8.89], [-9.3, -2.23, 8.9], [-8.02, 6.59, 11.26], [-6.42, -2.26, 11.26], [0.0, 0.0, 11.97], [-8.67, -2.95, 11.97], [-9.31, -0.7, 12.69], [-10.91, -3.65, 12.69], [-6.42, -0.7, 15.12], [-8.02, -3.65, 15.12], [-8.67, 5.9, 15.84], [0.0, 2.95, 15.84], [-10.91, -5.2, 16.56], [-9.31, -2.25, 16.56], [-8.02, 6.6, 18.99], [-6.42, -2.25, 18.99], [0.0, 0.0, 19.71], [-8.67, -2.95, 19.71], [-9.31, -0.7, 20.43], [-10.91, -3.65, 20.43], [-6.42, -0.7, 22.86], [-8.02, -3.65, 22.86], [-8.67, 5.9, 23.58], [0.0, 2.95, 23.58], [-10.91, -5.22, 24.31], [-9.33, -2.26, 24.31], [-7.58, 6.53, 27.69], [-6.41, -2.34, 26.34], [-0.08, 11.32, 28.28], [-8.58, -3.41, 26.43], [-10.72, -1.02, 29.2], [-10.73, -4.05, 27.36], [-6.41, 5.23, 7.45], [-8.03, 2.28, 7.45], [-8.64, 0.04, 8.24], [-0.02, 8.89, 8.24], [-10.91, 0.72, 8.89], [-9.3, 3.67, 8.9], [-8.02, 0.69, 11.26], [-6.42, 3.64, 11.26], [0.0, 5.9, 11.97], [-8.67, 2.95, 11.97], [-9.31, 5.2, 12.69], [-10.91, 2.25, 12.69], [-6.42, 5.2, 15.12], [-8.02, 2.25, 15.12], [-8.67, -0.0, 15.84], [0.0, 8.85, 15.84], [-10.91, 0.7, 16.56], [-9.31, 3.65, 16.56], [-8.02, 0.7, 18.99], [-6.42, 3.65, 18.99], [0.0, 5.9, 19.71], [-8.67, 2.95, 19.71], [-9.31, 5.2, 20.43], [-10.91, 2.25, 20.43], [-6.42, 5.2, 22.86], [-8.02, 2.25, 22.86], [-8.67, -0.0, 23.58], [0.0, 8.85, 23.58], [-10.91, 0.69, 24.27], [-9.29, 3.65, 24.31], [-8.15, 0.58, 26.4], [-6.32, 3.75, 26.82], [-0.54, 5.6, 27.29], [-8.53, 2.79, 27.36], [-9.39, 4.7, 29.09], [-10.84, 1.89, 27.48], [-9.3, -3.05, 42.95], [-9.28, 6.63, 41.61], [-7.63, -2.62, 40.91], [-7.63, 5.16, 40.25], [-9.29, -3.94, 39.41], [-9.28, 5.55, 38.24], [-7.63, -3.59, 37.44], [-7.63, 4.16, 36.78], [-9.28, 6.88, 35.99], [-9.28, 4.56, 34.81], [-7.62, 7.24, 34.03], [-9.27, -2.72, 33.39], [-9.23, 5.88, 32.56], [-7.63, -2.3, 31.41], [-7.65, 6.18, 30.4], [-9.25, -3.67, 30.03], [-1.05, 2.85, 42.95], [-1.03, 0.73, 41.61], [-10.93, -2.62, 40.91], [-10.93, 5.16, 40.25], [-1.03, 1.96, 39.41], [-1.03, -0.35, 38.24], [-10.93, -3.59, 37.44], [-10.93, 4.16, 36.78], [-1.03, 0.98, 35.99], [-1.03, 10.48, 34.81], [-10.93, -4.58, 34.0], [-1.04, 3.18, 33.39], [-1.06, 0.0, 32.53], [-10.92, -2.32, 31.44], [-10.87, -5.51, 30.67], [-1.02, 2.19, 30.08], [-10.95, 2.85, 42.95], [-10.93, 0.73, 41.61], [-9.28, 3.28, 40.91], [-9.28, -0.74, 40.25], [-10.94, 1.96, 39.41], [-10.93, -0.35, 38.24], [-9.28, 2.31, 37.44], [-9.28, -1.74, 36.78], [-10.93, 0.98, 35.99], [-10.94, -1.33, 34.82], [-9.3, 1.34, 34.02], [-10.95, 3.2, 33.36], [-10.97, -0.0, 32.56], [-9.28, 3.54, 31.41], [-9.24, 0.38, 30.71], [-10.99, 2.17, 30.04], [-4.35, 2.85, 42.95], [-4.33, 0.73, 41.61], [-2.68, 3.28, 40.91], [-2.68, -0.74, 40.25], [-4.33, 1.96, 39.41], [-4.33, -0.35, 38.24], [-2.68, 2.31, 37.44], [-2.68, 10.07, 36.78], [-4.33, 0.98, 35.99], [-4.32, -1.33, 34.81], [-2.69, 1.34, 34.03], [-4.34, 3.2, 33.35], [-4.3, -0.01, 32.54], [-2.69, 3.58, 31.4], [-2.65, 0.24, 30.4], [-4.37, 2.16, 30.06], [-2.7, 8.75, 42.95], [-2.68, 6.63, 41.61], [-1.03, 9.18, 40.91], [-1.03, 5.16, 40.25], [-2.68, 7.87, 39.41], [-2.68, 5.55, 38.24], [-1.03, 8.21, 37.44], [-1.03, 4.16, 36.78], [-2.68, 6.88, 35.99], [-2.68, 4.56, 34.82], [-1.03, 7.25, 34.03], [-2.67, 9.09, 33.37], [-2.65, 5.88, 32.57], [-1.06, 9.52, 31.36], [-1.08, 6.2, 30.54], [-2.63, 8.2, 29.78], [-7.65, 2.85, 42.95], [-7.63, 0.73, 41.61], [-5.98, 3.28, 40.91], [-5.98, -0.74, 40.25], [-7.64, 1.96, 39.41], [-7.63, -0.35, 38.24], [-5.98, 2.31, 37.44], [-5.98, -1.74, 36.78], [-7.63, 0.98, 35.99], [-7.63, -1.35, 34.84], [-5.96, 1.33, 34.02], [-7.63, 3.18, 33.39], [-7.64, -0.03, 32.64], [-6.03, 3.58, 31.36], [-6.07, 0.37, 30.69], [-7.65, 2.17, 29.84], [-6.0, -3.05, 42.95], [-5.98, 6.63, 41.61], [-4.33, 9.18, 40.91], [-4.33, 5.16, 40.25], [-5.98, 7.87, 39.41], [-5.98, 5.55, 38.24], [-4.33, 8.21, 37.44], [-4.33, 4.16, 36.78], [-5.98, 6.88, 35.99], [-5.98, 4.57, 34.81], [-4.33, 7.23, 34.0], [-5.98, -2.71, 33.38], [-6.02, 5.89, 32.53], [-4.33, 9.46, 31.42], [-4.29, 6.35, 30.68], [-6.0, 8.12, 29.98]], "relaxed_positions_A": [[-0.63, 5.23, 7.45], [-2.25, 2.28, 7.45], [-2.86, 0.04, 8.24], [-5.8, 2.99, 8.24], [-5.13, 0.72, 8.89], [-3.52, 3.67, 8.9], [-2.25, 0.69, 11.26], [-0.64, 3.64, 11.26], [-5.78, 0.0, 11.97], [-2.89, 2.95, 11.97], [-3.53, 5.2, 12.69], [-5.13, 2.25, 12.69], [-0.65, 5.2, 15.12], [-2.24, 2.25, 15.12], [-2.89, 0.0, 15.84], [-5.78, 2.95, 15.84], [-5.13, 0.7, 16.56], [-3.53, 3.65, 16.56], [-2.24, 0.7, 18.99], [-0.65, 3.65, 18.99], [-5.78, 0.0, 19.71], [-2.89, 2.95, 19.71], [-3.53, 5.2, 20.43], [-5.13, 2.25, 20.43], [-0.65, 5.2, 22.86], [-2.24, 2.25, 22.86], [-2.89, 0.0, 23.58], [-5.78, 2.95, 23.58], [-5.12, 0.7, 24.34], [-3.53, 3.67, 24.29], [-1.1, -0.66, 29.11], [-0.99, 3.52, 26.65], [-7.6, -0.99, 29.01], [-2.66, 2.68, 28.37], [-2.74, 5.16, 29.3], [-4.35, 1.74, 26.92], [-0.63, 11.13, 7.45], [-2.25, 8.18, 7.45], [-2.86, 5.94, 8.24], [-5.8, -2.91, 8.24], [-5.13, 6.62, 8.89], [-3.52, 9.57, 8.9], [-2.25, 6.59, 11.26], [-0.64, 9.54, 11.26], [-5.78, 5.9, 11.97], [-2.89, 8.85, 11.97], [-3.53, -0.7, 12.69], [-5.13, 8.15, 12.69], [-0.65, 11.1, 15.12], [-2.24, 8.15, 15.12], [-2.89, 5.9, 15.84], [-5.78, -2.95, 15.84], [-5.13, 6.6, 16.56], [-3.53, 9.55, 16.56], [-2.24, 6.6, 18.99], [-0.65, 9.55, 18.99], [-5.78, 5.9, 19.71], [-2.89, 8.85, 19.71], [-3.53, -0.7, 20.43], [-5.13, 8.15, 20.43], [-0.65, 11.1, 22.86], [-2.24, 8.15, 22.86], [-2.89, 5.9, 23.58], [-5.78, -2.95, 23.58], [-5.15, 6.59, 24.33], [-3.55, 9.56, 24.3], [-2.46, 6.94, 26.43], [-0.51, 9.56, 26.09], [-5.9, 4.61, 29.02], [-2.01, 8.89, 27.89], [-4.37, -0.74, 29.29], [-4.82, 7.62, 28.13], [-6.41, -0.67, 7.45], [-8.03, -3.62, 7.45], [-8.64, 5.94, 8.24], [-0.02, 2.99, 8.24], [-10.91, -5.18, 8.89], [-9.3, -2.23, 8.9], [-8.02, 6.59, 11.26], [-6.42, -2.26, 11.26], [0.0, 0.0, 11.97], [-8.67, -2.95, 11.97], [-9.31, -0.7, 12.69], [-10.91, -3.65, 12.69], [-6.42, -0.7, 15.12], [-8.02, -3.65, 15.12], [-8.67, 5.9, 15.84], [0.0, 2.95, 15.84], [-10.91, -5.2, 16.56], [-9.31, -2.25, 16.56], [-8.02, 6.6, 18.99], [-6.42, -2.25, 18.99], [0.0, 0.0, 19.71], [-8.67, -2.95, 19.71], [-9.31, -0.7, 20.43], [-10.91, -3.65, 20.43], [-6.42, -0.7, 22.86], [-8.02, -3.65, 22.86], [-8.67, 5.9, 23.58], [0.0, 2.95, 23.58], [-10.92, -5.23, 24.39], [-9.31, -2.29, 24.34], [-7.13, 6.62, 27.91], [-6.55, -1.81, 26.68], [0.09, 11.79, 26.75], [-8.45, -3.34, 26.59], [-10.72, -0.8, 29.31], [-10.68, -3.75, 27.5], [-6.41, 5.23, 7.45], [-8.03, 2.28, 7.45], [-8.64, 0.04, 8.24], [-0.02, 8.89, 8.24], [-10.91, 0.72, 8.89], [-9.3, 3.67, 8.9], [-8.02, 0.69, 11.26], [-6.42, 3.64, 11.26], [0.0, 5.9, 11.97], [-8.67, 2.95, 11.97], [-9.31, 5.2, 12.69], [-10.91, 2.25, 12.69], [-6.42, 5.2, 15.12], [-8.02, 2.25, 15.12], [-8.67, 0.0, 15.84], [0.0, 8.85, 15.84], [-10.91, 0.7, 16.56], [-9.31, 3.65, 16.56], [-8.02, 0.7, 18.99], [-6.42, 3.65, 18.99], [0.0, 5.9, 19.71], [-8.67, 2.95, 19.71], [-9.31, 5.2, 20.43], [-10.91, 2.25, 20.43], [-6.42, 5.2, 22.86], [-8.02, 2.25, 22.86], [-8.67, 0.0, 23.58], [0.0, 8.85, 23.58], [-10.9, 0.68, 24.29], [-9.26, 3.65, 24.32], [-8.19, -0.14, 26.63], [-6.12, 3.3, 26.85], [-0.49, 5.9, 27.44], [-7.41, 1.59, 28.09], [-9.31, 5.08, 29.26], [-10.8, 2.19, 27.65], [-9.28, -2.74, 43.11], [-9.25, 6.93, 41.77], [-7.61, -2.31, 41.07], [-7.61, 5.47, 40.41], [-9.26, -3.63, 39.57], [-9.26, 5.85, 38.4], [-7.61, -3.28, 37.6], [-7.61, 4.47, 36.94], [-9.26, 7.19, 36.15], [-9.27, 4.88, 34.96], [-7.61, 7.57, 34.18], [-9.26, -2.39, 33.56], [-9.24, 6.23, 32.68], [-7.62, -1.99, 31.59], [-7.58, 6.47, 30.6], [-9.2, -3.36, 30.18], [-1.03, 3.16, 43.11], [-1.0, 1.03, 41.77], [-10.91, -2.31, 41.07], [-10.91, 5.47, 40.41], [-1.01, 2.27, 39.57], [-1.01, -0.05, 38.4], [-10.91, -3.28, 37.6], [-10.91, 4.47, 36.94], [-1.01, 1.28, 36.15], [-1.0, 10.78, 34.96], [-10.91, -4.25, 34.15], [-1.01, 3.51, 33.54], [-1.01, 0.3, 32.69], [-10.9, -2.03, 31.58], [-10.89, -5.26, 30.67], [-1.01, 2.51, 30.19], [-10.93, 3.16, 43.11], [-10.91, 1.03, 41.77], [-9.26, 3.59, 41.07], [-9.26, -0.43, 40.41], [-10.91, 2.27, 39.57], [-10.91, -0.05, 38.4], [-9.26, 2.62, 37.6], [-9.26, -1.43, 36.94], [-10.91, 1.28, 36.15], [-10.91, -1.02, 34.97], [-9.27, 1.66, 34.16], [-10.92, 3.51, 33.51], [-10.91, 0.3, 32.7], [-9.25, 3.92, 31.56], [-9.19, 0.64, 30.76], [-10.87, 2.47, 30.21], [-4.33, 3.16, 43.11], [-4.3, 1.03, 41.77], [-2.66, 3.59, 41.07], [-2.66, -0.43, 40.41], [-4.31, 2.27, 39.57], [-4.31, -0.05, 38.4], [-2.66, 2.62, 37.6], [-2.66, 10.37, 36.94], [-4.31, 1.28, 36.15], [-4.3, -1.03, 34.96], [-2.65, 1.65, 34.17], [-4.3, 3.51, 33.57], [-4.31, 0.34, 32.71], [-2.67, 3.9, 31.59], [-2.69, 0.67, 30.7], [-4.4, 2.59, 30.14], [-2.68, 9.06, 43.11], [-2.65, 6.93, 41.77], [-1.01, 9.49, 41.07], [-1.0, 5.47, 40.41], [-2.66, 8.17, 39.57], [-2.66, 5.85, 38.4], [-1.01, 8.52, 37.6], [-1.01, 4.47, 36.94], [-2.66, 7.19, 36.15], [-2.65, 4.88, 34.97], [-1.01, 7.56, 34.16], [-2.64, 9.41, 33.52], [-2.67, 6.22, 32.69], [-1.0, 9.83, 31.49], [-1.0, 6.49, 30.68], [-2.68, 8.39, 30.18], [-7.63, 3.16, 43.11], [-7.6, 1.03, 41.77], [-5.96, 3.59, 41.07], [-5.96, -0.43, 40.41], [-7.61, 2.27, 39.57], [-7.61, -0.05, 38.4], [-5.96, 2.62, 37.6], [-5.96, -1.43, 36.94], [-7.61, 1.28, 36.15], [-7.6, -1.03, 34.98], [-5.96, 1.67, 34.18], [-7.61, 3.51, 33.55], [-7.6, 0.29, 32.75], [-5.94, 3.94, 31.65], [-6.0, 0.61, 30.72], [-7.55, 2.58, 30.24], [-5.98, -2.74, 43.11], [-5.95, 6.93, 41.77], [-4.31, 9.49, 41.07], [-4.31, 5.47, 40.41], [-5.96, 8.17, 39.57], [-5.96, 5.85, 38.4], [-4.31, 8.52, 37.6], [-4.31, 4.47, 36.94], [-5.96, 7.19, 36.15], [-5.96, 4.88, 34.97], [-4.3, 7.56, 34.16], [-5.95, -2.39, 33.54], [-5.98, 6.24, 32.71], [-4.29, 9.84, 31.59], [-4.38, 6.5, 30.69], [-5.97, 8.49, 30.18]], "largest_force_eV_per_A": 0.155}, "notes_on_the_results": {"warnings": ["The Fermi level has reached r²SCAN's own valence band, whose carriers hold it back, so the barriers are less sure. The edges are read just behind the relaxed atoms.", "The joined cell has rearranged, moving an atom of Se in PdSe₂ by 3.0 Å, and another search could end elsewhere.", "The crystals have begun to react or mix, and the values include that. These atoms have lost at least half of their shortest bonds to their own crystal, and are bonded to the other: 1 Pd of PdSe₂ (from Se to Nb), 2 Se of PdSe₂ (from Pd to Nb), 1 Se of PdSe₂ (from Se to Nb) and 1 Pd of PdSe₂ (from Se to As).", "Relaxation hadn't settled in the joined cell (0.15 eV/Å).", "The comparison with measurements had no search of the whole zone, and took every spin–orbit shift from r²SCAN, so it doesn't test how the edges of PdSe₂ are found here."]}, "run_times": ["structure search with the learned potential PET-MAD and D3 (256 atoms): 593 s on 16 vCPUs (AMD EPYC).", "r²SCAN+rVV10 potentials and edges of a bulk crystal in our DFT code (12 atoms): 7 s on 16 vCPUs (AMD EPYC).", "HSE06 band edges of a bulk crystal in our DFT code (12 atoms): 19 s on 16 vCPUs (AMD EPYC).", "r²SCAN+rVV10 relaxation of a slab in our DFT code, 7 runs (112 to 256 atoms): 223 to 4,157 s each on 16 vCPUs (Intel Xeon).", "r²SCAN+rVV10 single point of a slab in our DFT code, 2 runs (256 atoms): 683 to 908 s each on 60 vCPUs (Intel Xeon).", "r²SCAN+rVV10 single point of a slab in our DFT code, 3 runs (112 to 144 atoms): 144 to 493 s each on 16 vCPUs (Intel Xeon).", "HSE06 band edges of PdSe₂, at listed points and over the zone, in our DFT code (12 atoms): 21 s on 16 vCPUs (AMD EPYC).", "HSE06 band edges of PdSe₂ over the zone, without and with spin–orbit coupling, each started from r²SCAN, in our DFT code (12 atoms): 339 s on 16 vCPUs (Intel Xeon)."]}